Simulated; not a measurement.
{"formula": "RbTc3Br10", "space_group": "C2/m", "property": "Bader charges", "method": {"name": "r²SCAN+rVV10, with Bader's analysis of the density", "program": "our DFT code", "known_error": "In our tests on over 100 crystals, our DFT code's and VASP's mean charges of an element differed by 0.01 e in the median, and by about 0.3 e at most, in perchlorates, where our DFT code's match a calculation with all the electrons."}, "notes": ["Sites are numbered by element in the order of the structure's list, and are given only where an element's atoms differ by 0.05 e or more.", "A Bader charge is not an oxidation state: in a salt it's usually smaller, and in an alloy it also counts how the atoms share the space.", "Our own script averages the atoms' charges, and gives any maximum of the density on a bond between two like atoms of a non-metal or metalloid to those atoms.", "The remaining notes are on the crystal's structure and ground state.", "Without a U, the gap in r²SCAN+rVV10 of a compound with moments on an open d shell can be several times too narrow.", "r²SCAN+rVV10 can choose the wrong magnetic order, or give one to a crystal that really has none."], "structure": {"cell": {"a": 14.544, "b": 10.947, "c": 10.134, "beta": 92.4}, "sites": [["Rb", "4g", 0, 0.2147, 0], ["Tc", "4i", 0.2354, 0, 0.8214], ["Tc", "8j", 0.2015, 0.3908, 0.3703], ["Br", "4i", 0.0708, 0, 0.7472], ["Br", "4i", 0.1579, 0, 0.0587], ["Br", "4i", 0.3576, 0, 0.4311], ["Br", "4i", 0.3742, 0, 0.9731], ["Br", "8j", 0.0442, 0.3459, 0.2952], ["Br", "8j", 0.1569, 0.161, 0.4953], ["Br", "8j", 0.2368, 0.2306, 0.8201]], "relaxed_in": "r²SCAN+rVV10", "starting_structure": "a guess, made by putting other elements into another crystal's structure, and relaxing or resizing it with learned potentials"}, "values": {"mean_charges_e": {"Rb": 0.85, "Tc": 1.01, "Br": -0.39}, "charges_of_unlike_sites_e": {"Tc1": 1.06, "Tc2": 0.98, "Br1": -0.41, "Br2": -0.56, "Br3": -0.32, "Br4": -0.43, "Br5": -0.37, "Br6": -0.36, "Br7": -0.35}, "mean_basin_volumes_Å3": {"Rb": 27.3, "Tc": 13.9, "Br": 33.3}}, "ground_state": {"method": "r²SCAN+rVV10", "program": "our DFT code", "energy_above_hull_meV_per_atom": 45, "magnetic_order": "antiferromagnetic"}, "run_times": {"this_property": ["Our DFT code, r²SCAN+rVV10 single point with Bader charges (28 atoms, 48 k-points, spin-polarised): 4.9 min on 16 vCPUs (Intel Xeon)."]}}